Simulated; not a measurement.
{"series": "One layer of a semiconductor on one of CuGaP₂Se₆", "what_changes": "the semiconductor, and with it the polar layer's strain", "about": "These values are gathered from the members' own records, and the series may have further members that aren't given here. A pair of members is compared in the methods that have both. The methods disagree on it if two put it in opposite orders, each by more than any stated margin, and it's otherwise too close to tell if one is within that margin. Signs are counted likewise. A percentage is null where the mean size is within the margin. Agreement between methods doesn't show that they're right.", "quantities": [{"quantity": "the change in energy as the polar layer's dipole turns towards the semiconductor, in meV/Å²", "methods_and_checks": ["Plane-wave PAW DFT in VASP, for free-standing layers with static nuclei, each in its method's own structure. Any values in HSE06 or the RPA are instead single points on the r²SCAN+rVV10 structures. Each layer's type of structure is assumed, and it may never have been made in that form. These junctions weren't checked against measurements."], "members": [{"member": "GaS, with CuGaP₂Se₆ strained by −1.94%", "note": "In optB86b-vdW the polar layer doesn't keep both polarities, so that method's values are left out. Its own record lists a doubt.", "r²SCAN+rVV10": -0.96, "HSE06-D3(BJ)": -2.37}, {"member": "HfS₂, with CuGaP₂Se₆ strained by −0.55%", "note": "In optB86b-vdW the polar layer doesn't keep both polarities, so that method's values are left out. Its own record lists a doubt.", "r²SCAN+rVV10": -1.03, "rev-vdW-DF2": -0.67, "HSE06-D3(BJ)": -2.8}, {"member": "MoS₂, with CuGaP₂Se₆ strained by +0.4%", "note": "Its own record lists a doubt.", "r²SCAN+rVV10": -1.51, "rev-vdW-DF2": -1.66, "optB86b-vdW": -1.68, "HSE06-D3(BJ)": -3.89}, {"member": "PtSe₂, with CuGaP₂Se₆ strained by +1.1%", "note": "Its own record lists a doubt.", "r²SCAN+rVV10": -1.54, "rev-vdW-DF2": -1.27, "optB86b-vdW": -1.18, "HSE06-D3(BJ)": -3.8}, {"member": "SnS₂, with CuGaP₂Se₆ strained by +0.22%", "note": "Its own record lists a doubt.", "r²SCAN+rVV10": -1.31, "rev-vdW-DF2": -1.07, "optB86b-vdW": -1.08, "HSE06-D3(BJ)": -2.79}, {"member": "WS₂, with CuGaP₂Se₆ strained by +0.47%", "note": "Its own record lists a doubt.", "r²SCAN+rVV10": -1.45, "rev-vdW-DF2": -1.58, "optB86b-vdW": -1.61, "HSE06-D3(BJ)": -3.93}, {"member": "ZrS₂, with CuGaP₂Se₆ strained by +0.81%", "note": "Its own record lists a doubt.", "r²SCAN+rVV10": -1.19, "rev-vdW-DF2": -0.75, "optB86b-vdW": -0.78, "HSE06-D3(BJ)": -2.88}]}, {"quantity": "the change in the potential's step as the polar layer's dipole turns towards the semiconductor, in V", "methods_and_checks": ["Plane-wave PAW DFT in VASP, for free-standing layers with static nuclei, each in its method's own structure. Any values in HSE06 or the RPA are instead single points on the r²SCAN+rVV10 structures. Each layer's type of structure is assumed, and it may never have been made in that form. These junctions weren't checked against measurements."], "members": [{"member": "GaS, with CuGaP₂Se₆ strained by −1.94%", "note": "In optB86b-vdW the polar layer doesn't keep both polarities, so that method's values are left out. Its own record lists a doubt.", "r²SCAN+rVV10": 0.679, "rev-vdW-DF2": 0.565, "HSE06-D3(BJ)": 0.675}, {"member": "HfS₂, with CuGaP₂Se₆ strained by −0.55%", "note": "In optB86b-vdW the polar layer doesn't keep both polarities, so that method's values are left out. Its own record lists a doubt.", "r²SCAN+rVV10": 0.684, "rev-vdW-DF2": 0.572, "HSE06-D3(BJ)": 0.682}, {"member": "MoS₂, with CuGaP₂Se₆ strained by +0.4%", "note": "Its own record lists a doubt.", "r²SCAN+rVV10": 0.678, "rev-vdW-DF2": 0.573, "optB86b-vdW": 0.579, "HSE06-D3(BJ)": 0.679}, {"member": "PtSe₂, with CuGaP₂Se₆ strained by +1.1%", "note": "Its own record lists a doubt.", "r²SCAN+rVV10": 0.738, "rev-vdW-DF2": 0.723, "optB86b-vdW": 0.737, "HSE06-D3(BJ)": 0.765}, {"member": "SnS₂, with CuGaP₂Se₆ strained by +0.22%", "note": "Its own record lists a doubt.", "r²SCAN+rVV10": 0.64, "rev-vdW-DF2": 0.521, "optB86b-vdW": 0.528, "HSE06-D3(BJ)": 0.655}, {"member": "WS₂, with CuGaP₂Se₆ strained by +0.47%", "note": "Its own record lists a doubt.", "r²SCAN+rVV10": 0.683, "rev-vdW-DF2": 0.577, "optB86b-vdW": 0.584, "HSE06-D3(BJ)": 0.683}, {"member": "ZrS₂, with CuGaP₂Se₆ strained by +0.81%", "note": "Its own record lists a doubt.", "r²SCAN+rVV10": 0.668, "rev-vdW-DF2": 0.556, "optB86b-vdW": 0.561, "HSE06-D3(BJ)": 0.668}], "agreement": {"margin": 0.01, "all methods": {"on_each_member's_sign": {"agree": 7, "disagree": 0}, "on_each_pair's_order": {"agree": 13, "disagree": 0, "too_close_to_tell": 8}}, "rev-vdW-DF2 against r²SCAN+rVV10": {"on_each_member's_sign": {"agree": 7, "disagree": 0}, "on_each_pair's_order": {"agree": 13, "disagree": 0, "too_close_to_tell": 8}, "mean_difference": -0.0976, "mean_absolute_difference_as_percent_of_the_mean_size": 14.3, "mean_absolute_difference_in_changes_between_members_as_percent_of_their_mean_size": 101.5}, "HSE06-D3(BJ) against r²SCAN+rVV10": {"on_each_member's_sign": {"agree": 7, "disagree": 0}, "on_each_pair's_order": {"agree": 13, "disagree": 0, "too_close_to_tell": 8}, "mean_difference": 0.00529, "mean_absolute_difference_as_percent_of_the_mean_size": 1.0, "mean_absolute_difference_in_changes_between_members_as_percent_of_their_mean_size": 38.7}, "optB86b-vdW against r²SCAN+rVV10": {"on_each_member's_sign": {"agree": 5, "disagree": 0}, "on_each_pair's_order": {"agree": 8, "disagree": 0, "too_close_to_tell": 2}, "mean_difference": -0.0836, "mean_absolute_difference_as_percent_of_the_mean_size": 12.3, "mean_absolute_difference_in_changes_between_members_as_percent_of_their_mean_size": 109.0}}}, {"quantity": "the rise of the mean electrostatic potential at the semiconductor's atoms against the polar layer's as the polar layer's dipole turns towards the semiconductor, in V", "methods_and_checks": ["Plane-wave PAW DFT in VASP, for free-standing layers with static nuclei, each in its method's own structure. Any values in HSE06 or the RPA are instead single points on the r²SCAN+rVV10 structures. Each layer's type of structure is assumed, and it may never have been made in that form. These junctions weren't checked against measurements."], "members": [{"member": "GaS, with CuGaP₂Se₆ strained by −1.94%", "note": "In optB86b-vdW the polar layer doesn't keep both polarities, so that method's values are left out. Its own record lists a doubt.", "r²SCAN+rVV10": 0.316, "rev-vdW-DF2 with spin–orbit coupling": 0.251, "HSE06": 0.315}, {"member": "HfS₂, with CuGaP₂Se₆ strained by −0.55%", "note": "In optB86b-vdW the polar layer doesn't keep both polarities, so that method's values are left out. Its own record lists a doubt.", "r²SCAN+rVV10": 0.326, "rev-vdW-DF2": 0.26, "rev-vdW-DF2 with spin–orbit coupling": 0.258, "HSE06": 0.325}, {"member": "MoS₂, with CuGaP₂Se₆ strained by +0.4%", "note": "Its own record lists a doubt.", "r²SCAN+rVV10": 0.306, "rev-vdW-DF2": 0.244, "rev-vdW-DF2 with spin–orbit coupling": 0.242, "optB86b-vdW": 0.247, "HSE06": 0.309}, {"member": "PtSe₂, with CuGaP₂Se₆ strained by +1.1%", "note": "Its own record lists a doubt.", "r²SCAN+rVV10": 0.393, "rev-vdW-DF2": 0.451, "rev-vdW-DF2 with spin–orbit coupling": 0.445, "optB86b-vdW": 0.459, "HSE06": 0.421}, {"member": "SnS₂, with CuGaP₂Se₆ strained by +0.22%", "note": "Its own record lists a doubt.", "r²SCAN+rVV10": 0.29, "rev-vdW-DF2": 0.224, "rev-vdW-DF2 with spin–orbit coupling": 0.222, "optB86b-vdW": 0.228, "HSE06": 0.305}, {"member": "WS₂, with CuGaP₂Se₆ strained by +0.47%", "note": "Its own record lists a doubt.", "r²SCAN+rVV10": 0.313, "rev-vdW-DF2": 0.249, "rev-vdW-DF2 with spin–orbit coupling": 0.247, "HSE06": 0.314}, {"member": "ZrS₂, with CuGaP₂Se₆ strained by +0.81%", "note": "Its own record lists a doubt.", "r²SCAN+rVV10": 0.32, "rev-vdW-DF2": 0.252, "rev-vdW-DF2 with spin–orbit coupling": 0.25, "optB86b-vdW": 0.255, "HSE06": 0.322}]}, {"quantity": "the rise of the semiconductor's valence edge against the polar layer's as the polar layer's dipole turns towards the semiconductor, in eV", "methods_and_checks": ["Plane-wave PAW DFT in VASP, for free-standing layers with static nuclei, each in its method's own structure. Any values in HSE06 or the RPA are instead single points on the r²SCAN+rVV10 structures. Each layer's type of structure is assumed, and it may never have been made in that form. These junctions weren't checked against measurements."], "members": [{"member": "GaS, with CuGaP₂Se₆ strained by −1.94%", "note": "In optB86b-vdW the polar layer doesn't keep both polarities, so that method's values are left out. Its own record lists a doubt.", "HSE06": -0.327}, {"member": "HfS₂, with CuGaP₂Se₆ strained by −0.55%", "note": "In optB86b-vdW the polar layer doesn't keep both polarities, so that method's values are left out. Its own record lists a doubt.", "r²SCAN+rVV10": -0.302, "rev-vdW-DF2": -0.25, "rev-vdW-DF2 with spin–orbit coupling": -0.248, "HSE06": -0.309}, {"member": "MoS₂, with CuGaP₂Se₆ strained by +0.4%", "note": "Its own record lists a doubt.", "r²SCAN+rVV10": -0.291, "rev-vdW-DF2 with spin–orbit coupling": -0.222, "HSE06": -0.303}, {"member": "PtSe₂, with CuGaP₂Se₆ strained by +1.1%", "note": "Its own record lists a doubt.", "r²SCAN+rVV10": -0.265, "HSE06": -0.326}, {"member": "SnS₂, with CuGaP₂Se₆ strained by +0.22%", "note": "Its own record lists a doubt.", "rev-vdW-DF2": -0.222, "rev-vdW-DF2 with spin–orbit coupling": -0.222, "optB86b-vdW": -0.224, "HSE06": -0.279}, {"member": "WS₂, with CuGaP₂Se₆ strained by +0.47%", "note": "Its own record lists a doubt.", "rev-vdW-DF2": -0.23, "optB86b-vdW": -0.23}, {"member": "ZrS₂, with CuGaP₂Se₆ strained by +0.81%", "note": "Its own record lists a doubt.", "r²SCAN+rVV10": -0.296, "rev-vdW-DF2": -0.235, "rev-vdW-DF2 with spin–orbit coupling": -0.235, "optB86b-vdW": -0.235, "HSE06": -0.311}], "agreement": {"margin": 0.02, "all methods": {"on_each_member's_sign": {"agree": 6, "disagree": 0}, "on_each_pair's_order": {"agree": 1, "disagree": 1, "too_close_to_tell": 9}}, "r²SCAN+rVV10 against HSE06": {"on_each_member's_sign": {"agree": 4, "disagree": 0}, "on_each_pair's_order": {"agree": 0, "disagree": 1, "too_close_to_tell": 5}, "mean_difference": 0.0238, "mean_absolute_difference_as_percent_of_the_mean_size": 7.6, "mean_absolute_difference_in_changes_between_members_as_percent_of_their_mean_size": null}, "rev-vdW-DF2 against HSE06": {"on_each_member's_sign": {"agree": 3, "disagree": 0}, "on_each_pair's_order": {"agree": 1, "disagree": 0, "too_close_to_tell": 2}, "mean_difference": 0.064, "mean_absolute_difference_as_percent_of_the_mean_size": 21.4, "mean_absolute_difference_in_changes_between_members_as_percent_of_their_mean_size": 59.4}, "rev-vdW-DF2 with spin–orbit coupling against HSE06": {"on_each_member's_sign": {"agree": 4, "disagree": 0}, "on_each_pair's_order": {"agree": 1, "disagree": 0, "too_close_to_tell": 5}, "mean_difference": 0.0688, "mean_absolute_difference_as_percent_of_the_mean_size": 22.9, "mean_absolute_difference_in_changes_between_members_as_percent_of_their_mean_size": null}, "optB86b-vdW against HSE06": {"on_each_member's_sign": {"agree": 2, "disagree": 0}, "on_each_pair's_order": {"agree": 0, "disagree": 0, "too_close_to_tell": 1}, "mean_difference": 0.0655, "mean_absolute_difference_as_percent_of_the_mean_size": 22.2, "mean_absolute_difference_in_changes_between_members_as_percent_of_their_mean_size": 65.6}}}, {"quantity": "the rise of the semiconductor's conduction edge against the polar layer's as the polar layer's dipole turns towards the semiconductor, in eV", "methods_and_checks": ["Plane-wave PAW DFT in VASP, for free-standing layers with static nuclei, each in its method's own structure. Any values in HSE06 or the RPA are instead single points on the r²SCAN+rVV10 structures. Each layer's type of structure is assumed, and it may never have been made in that form. These junctions weren't checked against measurements."], "members": [{"member": "GaS, with CuGaP₂Se₆ strained by −1.94%", "note": "In optB86b-vdW the polar layer doesn't keep both polarities, so that method's values are left out. Its own record lists a doubt.", "r²SCAN+rVV10": -0.38}, {"member": "HfS₂, with CuGaP₂Se₆ strained by −0.55%", "note": "In optB86b-vdW the polar layer doesn't keep both polarities, so that method's values are left out. Its own record lists a doubt.", "r²SCAN+rVV10": -0.339, "rev-vdW-DF2": -0.298, "rev-vdW-DF2 with spin–orbit coupling": -0.288, "HSE06": -0.341}, {"member": "MoS₂, with CuGaP₂Se₆ strained by +0.4%", "note": "Its own record lists a doubt.", "r²SCAN+rVV10": -0.332, "rev-vdW-DF2": -0.296, "rev-vdW-DF2 with spin–orbit coupling": -0.296, "HSE06": -0.338}, {"member": "PtSe₂, with CuGaP₂Se₆ strained by +1.1%", "note": "Its own record lists a doubt.", "r²SCAN+rVV10": -0.489, "rev-vdW-DF2": -0.66, "rev-vdW-DF2 with spin–orbit coupling": -0.659, "optB86b-vdW": -0.655, "HSE06": -0.513}, {"member": "SnS₂, with CuGaP₂Se₆ strained by +0.22%", "note": "Its own record lists a doubt.", "r²SCAN+rVV10": -0.25, "rev-vdW-DF2": -0.204, "rev-vdW-DF2 with spin–orbit coupling": -0.201, "optB86b-vdW": -0.205, "HSE06": -0.244}, {"member": "WS₂, with CuGaP₂Se₆ strained by +0.47%", "note": "Its own record lists a doubt.", "r²SCAN+rVV10": -0.337, "rev-vdW-DF2": -0.298, "rev-vdW-DF2 with spin–orbit coupling": -0.319, "optB86b-vdW": -0.296, "HSE06": -0.341}, {"member": "ZrS₂, with CuGaP₂Se₆ strained by +0.81%", "note": "Its own record lists a doubt.", "r²SCAN+rVV10": -0.332, "rev-vdW-DF2": -0.291, "rev-vdW-DF2 with spin–orbit coupling": -0.29, "optB86b-vdW": -0.289, "HSE06": -0.335}], "agreement": {"margin": 0.02, "all methods": {"on_each_member's_sign": {"agree": 6, "disagree": 0}, "on_each_pair's_order": {"agree": 9, "disagree": 0, "too_close_to_tell": 6}}, "rev-vdW-DF2 against r²SCAN+rVV10": {"on_each_member's_sign": {"agree": 6, "disagree": 0}, "on_each_pair's_order": {"agree": 9, "disagree": 0, "too_close_to_tell": 6}, "mean_difference": 0.00533, "mean_absolute_difference_as_percent_of_the_mean_size": 18.0, "mean_absolute_difference_in_changes_between_members_as_percent_of_their_mean_size": 90.3}, "rev-vdW-DF2 with spin–orbit coupling against r²SCAN+rVV10": {"on_each_member's_sign": {"agree": 6, "disagree": 0}, "on_each_pair's_order": {"agree": 9, "disagree": 0, "too_close_to_tell": 6}, "mean_difference": 0.00433, "mean_absolute_difference_as_percent_of_the_mean_size": 17.6, "mean_absolute_difference_in_changes_between_members_as_percent_of_their_mean_size": 98.6}, "HSE06 against r²SCAN+rVV10": {"on_each_member's_sign": {"agree": 6, "disagree": 0}, "on_each_pair's_order": {"agree": 9, "disagree": 0, "too_close_to_tell": 6}, "mean_difference": -0.0055, "mean_absolute_difference_as_percent_of_the_mean_size": 2.2, "mean_absolute_difference_in_changes_between_members_as_percent_of_their_mean_size": 13.3}, "optB86b-vdW against r²SCAN+rVV10": {"on_each_member's_sign": {"agree": 4, "disagree": 0}, "on_each_pair's_order": {"agree": 5, "disagree": 0, "too_close_to_tell": 1}, "mean_difference": -0.00925, "mean_absolute_difference_as_percent_of_the_mean_size": 21.0, "mean_absolute_difference_in_changes_between_members_as_percent_of_their_mean_size": 88.0}}}, {"quantity": "the gap with the dipole towards the semiconductor, in eV", "methods_and_checks": ["Plane-wave PAW DFT in VASP, for free-standing layers with static nuclei, each in its method's own structure. Any values in HSE06 or the RPA are instead single points on the r²SCAN+rVV10 structures. Each layer's type of structure is assumed, and it may never have been made in that form. These junctions weren't checked against measurements."], "members": [{"member": "GaS, with CuGaP₂Se₆ strained by −1.94%", "note": "In optB86b-vdW the polar layer doesn't keep both polarities, so that method's values are left out. Its own record lists a doubt.", "r²SCAN+rVV10": 1.35, "rev-vdW-DF2": 0.882, "rev-vdW-DF2 with spin–orbit coupling": 0.819, "HSE06": 1.985}, {"member": "HfS₂, with CuGaP₂Se₆ strained by −0.55%", "note": "In optB86b-vdW the polar layer doesn't keep both polarities, so that method's values are left out. Its own record lists a doubt.", "r²SCAN+rVV10": 0.536, "HSE06": 1.096}, {"member": "MoS₂, with CuGaP₂Se₆ strained by +0.4%", "note": "Its own record lists a doubt.", "r²SCAN+rVV10": 1.312, "rev-vdW-DF2": 0.961, "rev-vdW-DF2 with spin–orbit coupling": 0.903, "optB86b-vdW": 0.98, "HSE06": 1.926}, {"member": "PtSe₂, with CuGaP₂Se₆ strained by +1.1%", "note": "Its own record lists a doubt.", "r²SCAN+rVV10": 1.339, "rev-vdW-DF2": 0.957, "rev-vdW-DF2 with spin–orbit coupling": 0.876, "optB86b-vdW": 0.977, "HSE06": 1.83}, {"member": "SnS₂, with CuGaP₂Se₆ strained by +0.22%", "note": "Its own record lists a doubt.", "r²SCAN+rVV10": 0.646, "rev-vdW-DF2": 0.45, "optB86b-vdW": 0.445, "HSE06": 1.226}, {"member": "WS₂, with CuGaP₂Se₆ strained by +0.47%", "note": "Its own record lists a doubt.", "r²SCAN+rVV10": 1.306, "rev-vdW-DF2": 0.951, "rev-vdW-DF2 with spin–orbit coupling": 0.893, "optB86b-vdW": 0.969, "HSE06": 1.928}, {"member": "ZrS₂, with CuGaP₂Se₆ strained by +0.81%", "note": "Its own record lists a doubt.", "r²SCAN+rVV10": 0.512, "HSE06": 1.056}]}, {"quantity": "the gap with the dipole away from the semiconductor, in eV", "methods_and_checks": ["Plane-wave PAW DFT in VASP, for free-standing layers with static nuclei, each in its method's own structure. Any values in HSE06 or the RPA are instead single points on the r²SCAN+rVV10 structures. Each layer's type of structure is assumed, and it may never have been made in that form. These junctions weren't checked against measurements."], "members": [{"member": "GaS, with CuGaP₂Se₆ strained by −1.94%", "note": "In optB86b-vdW the polar layer doesn't keep both polarities, so that method's values are left out. Its own record lists a doubt.", "r²SCAN+rVV10": 1.317, "rev-vdW-DF2": 0.851, "rev-vdW-DF2 with spin–orbit coupling": 0.789, "HSE06": 1.97}, {"member": "HfS₂, with CuGaP₂Se₆ strained by −0.55%", "note": "In optB86b-vdW the polar layer doesn't keep both polarities, so that method's values are left out. Its own record lists a doubt.", "r²SCAN+rVV10": 0.836, "rev-vdW-DF2": 0.482, "rev-vdW-DF2 with spin–orbit coupling": 0.412, "HSE06": 1.404}, {"member": "MoS₂, with CuGaP₂Se₆ strained by +0.4%", "note": "Its own record lists a doubt.", "r²SCAN+rVV10": 1.252, "rev-vdW-DF2": 0.886, "rev-vdW-DF2 with spin–orbit coupling": 0.829, "optB86b-vdW": 0.908, "HSE06": 1.833}, {"member": "PtSe₂, with CuGaP₂Se₆ strained by +1.1%", "note": "Its own record lists a doubt.", "r²SCAN+rVV10": 0.951, "rev-vdW-DF2": 0.483, "optB86b-vdW": 0.508, "HSE06": 1.368}, {"member": "SnS₂, with CuGaP₂Se₆ strained by +0.22%", "note": "Its own record lists a doubt.", "r²SCAN+rVV10": 0.909, "rev-vdW-DF2": 0.661, "rev-vdW-DF2 with spin–orbit coupling": 0.603, "optB86b-vdW": 0.656, "HSE06": 1.513}, {"member": "WS₂, with CuGaP₂Se₆ strained by +0.47%", "note": "Its own record lists a doubt.", "r²SCAN+rVV10": 1.161, "rev-vdW-DF2": 0.878, "rev-vdW-DF2 with spin–orbit coupling": 0.729, "optB86b-vdW": 0.899, "HSE06": 1.625}, {"member": "ZrS₂, with CuGaP₂Se₆ strained by +0.81%", "note": "Its own record lists a doubt.", "r²SCAN+rVV10": 0.809, "rev-vdW-DF2": 0.488, "rev-vdW-DF2 with spin–orbit coupling": 0.425, "optB86b-vdW": 0.471, "HSE06": 1.369}]}]}